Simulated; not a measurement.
{"material": "P4₂/mnm PbO₂(100) on F-43m ScNiSb(110)", "family": "junctions of semiconductors and insulators", "design": {"substrate": "ScNiSb", "film": "PbO2", "fit": 1}, "method": "Our DFT code. r²SCAN+rVV10 with PAW at 480 eV and a dipole correction, on two stoichiometric slabs that meet at one interface, in vacuum. A metal's slab is about 12 Å thick, and another's about 18 to 22 Å, or less in the densest crystals. The learned potential PET-MAD, with D3, thins the strained film, relaxes each slab's far face, and searches the placings of a few stored endings. It moves a magnetic metal, and some other magnets, only as a whole, and those thin as a usual metal does. For up to three pairs of endings, DFT then relaxes up to 6 Å on each side of the interface, with the rest of the film rigid, and the same atoms of each slab alone. The values are those of the pair with the highest work of separation less the cost of its two cuts, which is the potential's less what the bare slabs gain in DFT. Band edges are the unstrained bulk crystals' in HSE06, plus spin–orbit shifts from r²SCAN in VASP where an element is as heavy as Cu (in a magnet, only with Se, Br, Te or I). They are lined up by the atoms' potentials in each slab's middle, and followed to the interface along any field there. Where a metal's carriers enter r²SCAN's own bands, they are read just behind the relaxed atoms. The crystals were relaxed once beforehand in VASP's r²SCAN+rVV10, and PET-MAD ranked their faces.", "check_against_measurements": {"summary": "The valence offsets were compared with published measurements on 103 pairs, whatever face was measured, and the conduction offsets on 40, many of them derived from measured gaps. They were 0.91 and 0.93 eV off (root mean square). Half of the valence offsets were within 0.38 eV, but 19 missed by over 1 eV, and the worst by 3.9 eV. Sorted afterwards, those with a face that is said to be made neutral by a partly filled plane, or with a warning of a field, did no better than predicting no change, and those with a gap of over 6 eV were about 1.2 eV off. The work and the dipole are unchecked. About a fifth of the library was added after this comparison: most of its magnets, ordered alloys and semimetals, every crystal of over 24 atoms, and those with Pr, Nd or a noble gas.", "properties": {"valence offset": {"bar": "missed, with a mean error in a change of 0.92 eV, against a bar of 0.35 and 1.76 for predicting no change", "least_change_taken_as_resolved": "0.95 eV"}, "conduction offset": {"bar": "missed, with a mean error in a change of 0.70 eV, against a bar of 0.35 and 1.42 for predicting no change", "least_change_taken_as_resolved": "0.95 eV"}}}, "known_limit": "Our DFT code often warns that a k-mesh, which is shifted off Γ, lacks the crystal's symmetry. For 107 bulk crystals with that warning, the HSE06 gaps were within 0.1 eV of VASP's. Its effect on the slabs is untested.", "no_result": "PbO₂ has no gap in HSE06 with spin–orbit coupling.", "run_times": ["r²SCAN+rVV10 potentials and edges of a bulk crystal in our DFT code, 2 runs (3 to 6 atoms): 5 to 19 s each on 16 vCPUs (AMD EPYC, Intel Xeon).", "HSE06 band edges of a bulk crystal in our DFT code, 2 runs (3 to 6 atoms): 9 to 17 s each on 16 vCPUs (AMD EPYC).", "structure search with the learned potential PET-MAD and D3 (147 atoms): 272 s on 16 vCPUs (Intel Xeon)."]}